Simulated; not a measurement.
{"property": "binding of a point defect to a dislocation", "host": "Pt", "host_structure": "fcc", "dislocation": "1/2⟨110⟩ edge dislocation", "burgers_vector": "1/2⟨110⟩, 2.77 Å long", "line": "⟨112⟩", "glide_plane": "{111}", "defect": "interstitial H", "series": ["Interstitials at the 1/2⟨110⟩ edge dislocation in Pt, by defect", "Interstitial H at the dislocations of Pt, by dislocation", "Interstitial H at the 1/2⟨110⟩ edge dislocation in fcc elements, by host"], "definition": "The defect's energy in the perfect crystal less that at its best place found at the core, each over the same cell without it, so that a positive value means attraction. The defect is defined by the atoms added and removed, and may take any shape.", "cell": "A periodic cell of 744 atoms, 9.6 Å long along the line, has two straight dislocations of opposite sign. Each lies 25 Å from the nearest other, and the cell was strained to cancel its mean normal stresses across the line, which leaves shear stresses of up to 0.5 GPa. Like dislocations repeat every 43 Å on a glide plane, which makes a split or spread core narrower than a lone one. One dislocation takes the defect.", "method": "Plane-wave PAW DFT in our DFT code, at 0 K, with no vibrations or spin–orbit coupling. Every run has a cutoff of 330 eV (the middle of its fade, and below the program's default for many elements), with our DFT code's larger frozen core for Pt, and Gaussian smearing of 0.25 eV. PBEsol relaxed the structures, at its own lattice. The values in r²SCAN and RPBE are single points on those, scaled to each one's own volume. Each supercell's energy follows our DFT code's search for lower electronic states, magnetic ones included. The reference is a perfect supercell of 288 atoms with the same length along the line. Forces are under 0.02 eV/Å, with the atoms over 11 Å across the line from the defect held, on a 1×1×2 k-mesh that is shifted by a quarter step. Half-shifted meshes of 2×2×7 and 3×3×7 in the two cells, run from the same moments with no new search, change PBEsol's binding by -0.01 eV, which is added to each method's value. They also decide between places within 0.08 eV.", "search": "At the core the learned potential PET-MAD made 72 relaxations, from unlike hollows and other places and from random leaps. DFT relaxed 4 structures: the lowest of those. The perfect crystal was searched likewise, with 4 in DFT.", "known_errors": "This kind of calculation narrowly missed its check against measurements. r²SCAN gave 9 of 13 bindings within a factor of 1.5 (median error 18%), while H in Al, N in Fe, O in Ta and Ag in Al were 36 to 70% too weak. Differences between like cases had 13 of 16 signs right, but a median error of 53%, where 50% was allowed. That covers only the hosts Al, Fe, Ni, Cu, Ag, Ta and W. In a test with embedded-atom potentials, this cell bound a vacancy 16% more strongly in Al and 26% more strongly in Cu than a cell over twice as wide. In 5 DFT repeats, a line at least half as long again changed the binding by 0.015 eV (3%) on average. In 11 random cases, a search twice as wide and from another seed changed none by over 0.03 eV (3%). On nine bindings in Al, Cu, Mo and W, eight of them in smaller cells, r²SCAN in VASP differed by 0.012 eV (2%) on average, and by at most 0.035 eV (9%). On 27 in Al, Nb and Ta it differed by 0.029 eV (4%) on average, and most for Fe, whose moments differed too: by 0.12 eV (14%) in Ta, and by 0.23 eV in Nb, where our DFT code found no binding. In 58 tests of r²SCAN, PBEsol and RPBE on small cells, these settings gave forces within 0.5% of those at 600 eV with the default cores.", "binding_energy_eV": {"PBEsol": 0.58, "r²SCAN": 0.63, "RPBE": 0.53}, "agreement": "All find attraction. They span 0.10 eV, or 17% of their mean size.", "by_place": {"about": "PBEsol's binding at each unlike place that it relaxed, on the relaxations' mesh, plus the finer meshes' change of the best place's binding. So the other rows can be 0.1 eV off.", "columns": ["x from the core's middle (Å)", "y", "the clean site's volume (% over the crystal's)", "nearest atoms", "binding (eV)"], "rows": [[2.4, 1.3, 4.8, "3 Pt at 1.76–1.88 Å", 0.58], [1.6, 1.6, 5.7, "3 Pt at 1.76–1.89 Å", 0.56]]}, "structures_in_PBEsol": {"about": "Of the main states. Atoms are given in Å from the guest, with z along the line, and at the core y normal to {111}. The crystal's nearest neighbours are 2.77 Å apart. An interstitial's clean site is the six nearest atoms of the clean cell. A Löwdin charge depends on its basis, and suits only a comparison of the two places.", "clean_core": {"atoms_unlike_the_crystal's_by_common_neighbour_analysis_in_4.80_ang_of_line": {"hcp": 6, "other": 8}}, "at_the_core": {"ang_from_the_core's_middle": 2.8, "side": "away from the extra half-plane (stretched)", "clean_site's_Voronoi_volume_percent_over_the_crystal's": 4.8, "nearest_atoms": "3 Pt at 1.76–1.88 Å", "host_atoms_that_moved_over_0.3_bonds": 0, "Lowdin_charge_e": -0.1, "moment_added_to_the_cell_muB": 0.0, "atoms": ["H 0.00 0.00 0.00", "Pt -1.57 -0.02 0.81", "Pt 1.79 0.04 0.54", "Pt 0.28 0.00 -1.86", "Pt 0.06 2.14 1.35", "Pt 1.03 -2.32 -0.52", "Pt -1.43 2.09 -1.03", "Pt -1.59 -2.31 -0.59", "Pt 1.59 2.23 -1.10", "Pt -0.29 -2.32 1.84", "Pt 0.16 0.01 3.06", "Pt -3.03 -0.01 -1.65", "Pt 3.25 0.09 -1.92", "Pt 2.34 -2.25 1.93", "Pt -0.29 -2.34 -2.97", "Pt -3.01 2.14 1.42", "Pt 3.05 2.29 1.28", "Pt 0.10 2.15 -3.49", "Pt -2.89 -2.31 1.81"]}, "in_the_perfect_crystal": {"nearest_atoms": "6 Pt at 1.85–2.20 Å", "host_atoms_that_moved_over_0.3_bonds": 0, "Lowdin_charge_e": -0.1, "moment_added_to_the_cell_muB": 0.0, "atoms": ["H 0.00 0.00 0.00", "Pt 1.15 1.28 -0.67", "Pt 1.15 -1.06 0.99", "Pt -0.28 -1.06 -1.49", "Pt -0.27 1.26 1.78", "Pt -1.68 1.26 -0.66", "Pt -1.68 -1.04 0.97", "Pt 2.51 -1.03 -1.45", "Pt 2.52 1.25 1.76", "Pt -0.27 1.24 -3.06", "Pt -0.27 -3.30 0.16", "Pt -0.27 -1.03 3.36", "Pt -0.27 3.52 0.15", "Pt -3.05 -1.03 -1.45", "Pt -3.05 1.24 1.75", "Pt 1.12 -1.03 -3.85", "Pt 3.90 1.24 -0.65", "Pt 3.90 -1.02 0.95", "Pt 2.51 1.24 -3.06", "Pt 1.12 -3.30 -2.25", "Pt 2.51 -3.30 0.15"]}}, "run_times": ["PBEsol relaxation of the host alone in the dipole's cell, with a search for lower electronic states, in our DFT code (744 atoms): 290 s on one H100.", "a search of a defect's sites and shapes, with the learned potential PET-MAD, 2 runs (288 to 744 atoms): 269 to 485 s each on 16 vCPUs (Intel Xeon).", "PBEsol relaxation of the defect in the dipole's cell, with a search for lower electronic states, in our DFT code, 4 runs (745 atoms): 231 to 275 s each on one H100.", "PBEsol single point of the host alone in the dipole's cell, on a finer mesh, in our DFT code (744 atoms): 273 s on one H100.", "PBEsol single point of the defect in the dipole's cell, on a finer mesh, in our DFT code, 2 runs (745 atoms): 174 to 303 s each on one H100.", "r²SCAN single point of the defect in the dipole's cell, with a search for lower electronic states, in our DFT code (745 atoms): 407 s on one H100.", "r²SCAN single point of the host alone in the dipole's cell, with a search for lower electronic states, in our DFT code (744 atoms): 395 s on one H100.", "RPBE single point of the defect in the dipole's cell, with a search for lower electronic states, in our DFT code (745 atoms): 210 s on one H100.", "RPBE single point of the host alone in the dipole's cell, with a search for lower electronic states, in our DFT code (744 atoms): 213 s on one H100.", "PBEsol relaxation of the host alone in the perfect supercell, with a search for lower electronic states, in our DFT code (288 atoms): 32 s on one H100.", "PBEsol relaxation of the defect in the perfect supercell, with a search for lower electronic states, in our DFT code, 4 runs (289 atoms): 34 to 44 s each on one H100.", "PBEsol single point of the host alone in the perfect supercell, on a finer mesh, in our DFT code (288 atoms): 36 s on one H100.", "PBEsol single point of the defect in the perfect supercell, on a finer mesh, in our DFT code, 2 runs (289 atoms): 31 to 32 s each on one H100.", "r²SCAN single point of the defect in the perfect supercell, with a search for lower electronic states, in our DFT code (289 atoms): 56 s on one H100.", "r²SCAN single point of the host alone in the perfect supercell, with a search for lower electronic states, in our DFT code (288 atoms): 52 s on one H100.", "RPBE single point of the defect in the perfect supercell, with a search for lower electronic states, in our DFT code (289 atoms): 29 s on one H100.", "RPBE single point of the host alone in the perfect supercell, with a search for lower electronic states, in our DFT code (288 atoms): 32 s on one H100."]}